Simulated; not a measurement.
{"material": "amorphous Si₉₂Al₈ oxide", "family": "silicate, aluminate and oxynitride glasses", "design": {"Al": 8, "Mg": 0, "Sr": 0, "La": 0, "Y": 0, "Sc": 0, "Ta": 0, "Ti": 0, "nitrogen": 0}, "nominal_atomic_percent": {"Si": 31.08, "Al": 2.7, "O": 66.22}, "method": "One small cell of this glass, which a learned potential quenched from the melt. r²SCAN in the DFT code relaxed the atoms without spin, in a cell whose volume the potential had set, and HSE06 was run on the result. A gap lies between a cell's highest filled and lowest empty levels at Γ, so tail and defect states count. The formation energy is from the elements' crystals and O₂ and N₂ molecules, with no correction. The quench is many orders of magnitude faster than any real melt's, and the glass has no hydrogen or pores, so a deposited film may be denser or lighter. This composition may crystallise or unmix when it is really melted.", "check_against_measurements": "None of these values has been checked against measurements.", "atoms_in_the_cell": {"Al": 2, "O": 53, "Si": 25}, "shows_crystalline_order": false, "formation_energy_ev_per_atom": -2.902, "r2scan_gap_ev": 5.725, "hse06_gap_ev": 6.822, "relaxation": {"converged": true, "steps": 4, "energy_change_ev": -0.049, "largest_force_left_ev_per_angstrom": 0.063}, "structure_from_the_learned_potential": {"cubic_cell_side_angstrom": 10.676, "positions_angstrom": {"Al": [[6.909, 6.611, 7.495], [2.004, 1.471, 7.655]], "O": [[3.568, 8.72, 7.25], [3.323, 0.551, 0.584], [2.095, 5.555, 2.756], [6.012, 1.021, 6.115], [3.728, 3.665, 2.476], [4.487, 1.114, 2.8], [10.394, 5.005, 1.963], [7.272, 10.05, 9.349], [6.997, 5.014, 8.591], [3.945, 9.304, 2.498], [8.109, 1.573, 1.515], [5.179, 3.1, 7.364], [8.156, 9.631, 2.138], [3.322, 10.02, 4.976], [1.916, 8.047, 4.146], [4.579, 9.504, 9.498], [8.322, 1.376, 7.794], [8.775, 9.599, 7.219], [5.691, 5.614, 6.673], [5.749, 10.56, 0.791], [9.75, 10.608, 9.473], [0.054, 6.23, 4.303], [1.596, 10.135, 2.791], [9.087, 5.277, 10.271], [3.735, 0.795, 7.21], [1.401, 1.577, 4.075], [3.447, 7.134, 9.406], [5.58, 1.157, 8.949], [4.359, 5.905, 1.033], [9.915, 0.666, 3.083], [1.831, 1.667, 9.352], [10.585, 8.209, 5.93], [8.547, 7.012, 7.227], [7.47, 0.831, 3.969], [0.618, 3.874, 4.286], [2.462, 4.845, 0.172], [10.099, 8.451, 3.263], [1.536, 10.561, 6.992], [9.179, 3.774, 7.946], [7.757, 2.908, 5.766], [4.471, 4.811, 9.096], [5.844, 2.835, 1.334], [5.789, 2.878, 4.067], [10.053, 8.602, 0.557], [10.184, 2.167, 5.988], [7.731, 3.041, 10.098], [1.907, 2.726, 6.456], [0.977, 1.4, 1.24], [8.542, 6.908, 1.716], [10.532, 8.243, 8.628], [7.928, 4.293, 1.722], [1.389, 9.902, 10.258], [5.848, 7.692, 8.279]], "Si": [[3.147, 4.955, 1.694], [0.796, 0.841, 2.772], [5.48, 4.58, 7.869], [10.622, 9.292, 9.886], [0.889, 2.607, 5.225], [8.907, 2.561, 6.865], [8.501, 10.605, 8.45], [0.323, 7.796, 4.431], [4.373, 8.21, 8.583], [2.733, 9.349, 3.613], [1.85, 0.748, 10.668], [7.413, 2.922, 1.012], [3.701, 5.731, 10.179], [8.335, 4.27, 9.239], [5.807, 10.483, 9.846], [9.63, 8.211, 7.241], [4.37, 10.653, 1.652], [4.958, 2.648, 2.685], [9.002, 5.418, 1.244], [2.993, 10.061, 6.553], [5.21, 1.504, 7.43], [6.758, 1.909, 4.953], [9.201, 8.396, 1.917], [8.381, 0.483, 2.671], [0.627, 5.127, 3.304]]}}, "structure_relaxed_by_dft": {"cubic_cell_side_angstrom": 10.676, "positions_angstrom": {"Al": [[6.913, 6.61, 7.457], [1.989, 1.474, 7.663]], "O": [[3.557, 8.723, 7.254], [3.312, 0.54, 0.581], [2.111, 5.556, 2.734], [6.001, 1.018, 6.117], [3.718, 3.653, 2.461], [4.49, 1.113, 2.787], [10.41, 5.012, 1.965], [7.268, 10.038, 9.344], [7.006, 5.027, 8.59], [3.954, 9.298, 2.511], [8.116, 1.57, 1.529], [5.183, 3.103, 7.368], [8.152, 9.627, 2.141], [3.31, 10.034, 4.988], [1.93, 8.057, 4.152], [4.582, 9.495, 9.493], [8.31, 1.37, 7.787], [8.767, 9.591, 7.212], [5.698, 5.598, 6.658], [5.743, 10.561, 0.79], [9.747, 10.606, 9.46], [0.066, 6.244, 4.296], [1.61, 10.136, 2.79], [9.089, 5.277, 10.283], [3.722, 0.799, 7.229], [1.4, 1.574, 4.091], [3.457, 7.13, 9.409], [5.582, 1.155, 8.957], [4.369, 5.894, 1.025], [9.915, 0.654, 3.106], [1.818, 1.67, 9.358], [10.59, 8.224, 5.921], [8.554, 7.007, 7.188], [7.463, 0.831, 3.976], [0.63, 3.881, 4.278], [2.472, 4.835, 0.155], [10.114, 8.467, 3.255], [1.526, 10.567, 7.007], [9.161, 3.766, 7.952], [7.744, 2.909, 5.764], [4.486, 4.816, 9.101], [5.854, 2.847, 1.347], [5.782, 2.877, 4.067], [10.045, 8.618, 0.555], [10.181, 2.174, 5.995], [7.723, 3.047, 10.116], [1.909, 2.732, 6.466], [0.965, 1.393, 1.251], [8.563, 6.908, 1.727], [10.512, 8.244, 8.622], [7.953, 4.291, 1.737], [1.378, 9.896, 10.251], [5.85, 7.688, 8.251]], "Si": [[3.158, 4.951, 1.673], [0.797, 0.839, 2.783], [5.488, 4.585, 7.87], [10.611, 9.292, 9.874], [0.892, 2.614, 5.231], [8.891, 2.565, 6.863], [8.496, 10.592, 8.443], [0.338, 7.808, 4.423], [4.372, 8.195, 8.568], [2.744, 9.358, 3.622], [1.825, 0.741, 10.669], [7.426, 2.928, 1.033], [3.706, 5.729, 10.175], [8.33, 4.273, 9.253], [5.802, 10.475, 9.843], [9.629, 8.212, 7.227], [4.358, 10.641, 1.654], [4.958, 2.651, 2.681], [9.017, 5.418, 1.258], [2.979, 10.058, 6.566], [5.197, 1.505, 7.434], [6.744, 1.908, 4.954], [9.21, 8.401, 1.918], [8.379, 0.472, 2.684], [0.648, 5.141, 3.3]]}}, "run_times": ["a learned potential's quench at 7 K/ps in LAMMPS, 4 melts to a run, 4 runs (400 to 402 atoms): 4,556 to 4,609 s each on 4 vCPUs (AMD EPYC).", "a learned potential's quench of 6 small cells in LAMMPS (80 atoms): 257 s on 4 vCPUs (AMD EPYC).", "r²SCAN relaxation, 6 runs (80 atoms): 20 to 43 s each on 16 vCPUs (AMD EPYC, Intel Xeon).", "r²SCAN single point, 6 runs (80 atoms): 8 to 25 s each on 16 vCPUs (AMD EPYC, Intel Xeon).", "HSE06 single point, 6 runs (80 atoms): 15 to 28 s each on 16 vCPUs (AMD EPYC)."]}